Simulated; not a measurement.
{"material": "Fm-3m GeTe(111) on P-3m1 SnS₂(0001)", "family": "junctions of semiconductors and insulators", "design": {"substrate": "SnS2", "film": "GeTe Fm-3m", "fit": 1}, "method": "One abrupt interface between two stoichiometric slabs in vacuum, at 0 K, with the film strained to the substrate. Indices are on the axes of each space group's standard setting. Each crystal was relaxed beforehand in r²SCAN+rVV10 in VASP. The learned potential PET-MAD ranked its faces and endings, and with D3 chose the arrangement, and but for magnetic metals and some other magnets set the film's thinning and inner displacements and each slab's far face, which DFT holds as they are. r²SCAN+rVV10 in our DFT code (PAW, 480 eV, dipole correction) relaxed up to 6 Å on each side of the interface, and the same atoms of each slab alone, for up to three pairs of endings. The values are those of the pair with the highest work of separation less the cost of its two cuts, which is the potential's less what the bare slabs gain in DFT. Band edges are those of the unstrained bulk crystals in HSE06, plus any spin–orbit shift from r²SCAN in VASP, lined up by the atoms' potentials in each slab's middle, and followed to the interface along any field there.", "check_against_measurements": {"summary": "The valence offsets were compared with published measurements on 103 pairs, whatever face was measured, and the conduction offsets on 40, many of them derived from measured gaps. They were 0.91 and 0.93 eV off (root mean square). Half of the valence offsets were within 0.38 eV, but 19 missed by over 1 eV, and the worst by 3.9 eV. Sorted afterwards, those with a face that is said to be made neutral by a partly filled plane, or with a warning of a field, did no better than predicting no change, and those with a gap of over 6 eV were about 1.2 eV off. The work and the dipole are unchecked. About a fifth of the library was added after this comparison: most of its magnets, ordered alloys and semimetals, every crystal of over 24 atoms, and those with Pr, Nd or a noble gas.", "properties": {"valence offset": {"bar": "missed, with a mean error in a change of 0.92 eV, against a bar of 0.35 and 1.76 for predicting no change", "least_change_taken_as_resolved": "0.95 eV"}, "conduction offset": {"bar": "missed, with a mean error in a change of 0.70 eV, against a bar of 0.35 and 1.42 for predicting no change", "least_change_taken_as_resolved": "0.95 eV"}}}, "known_limit": "Our DFT code often warns that a k-mesh, which is shifted off Γ, lacks the crystal's symmetry. For 107 bulk crystals with that warning, the HSE06 gaps were within 0.1 eV of VASP's. Its effect on the slabs is untested.", "warnings": ["Spin–orbit coupling may close or invert GeTe's gap, which these edges don't allow for, so they may be out by a few tenths of an eV.", "Nothing tests how far the two crystals would react in time, or whether this interface could be grown. Other faces, endings or oxygen contents can give very different values."], "caution": "Some of these results are doubtful; see the notes after them.", "substrate": {"formula": "SnS2", "space_group": "P-3m1", "lattice_lengths_A": [3.664, 3.664, 5.928], "face": "(0001)", "cells_in_the_ending": 1, "outer_planes_before_relaxing": "S, Sn at 1.5 Å, S at 2.9 Å", "on_the_relaxed_bare_face": "each element's outermost atom lies at a depth of 0.0 Å for S and 1.5 Å for Sn", "hse06_gap_eV": 2.28, "r2scan_rvv10_gap_without_spin_orbit_coupling_eV": 1.69, "spin_orbit_coupling_included": true, "bare_ionisation_energy_eV": 7.31, "bare_electron_affinity_eV": 5.03}, "film": {"formula": "GeTe", "space_group": "Fm-3m", "lattice_lengths_A": [5.945, 5.945, 5.945], "face": "(111)", "cells_in_the_ending": 2, "outer_planes_before_relaxing": "Ge, Te₂ at 1.7 Å", "on_the_relaxed_bare_face": "each element's outermost atom lies at a depth of 0.0 Å for Ge and 1.3 Å for Te", "note": "The lattice lengths are the unstrained crystal's, and the bare levels the strained film's.", "hse06_gap_eV": 0.28, "r2scan_rvv10_gap_without_spin_orbit_coupling_eV": 0.12, "spin_orbit_coupling_included": true, "bare_ionisation_energy_eV": 4.44, "bare_electron_affinity_eV": 4.16}, "fit": "6 cells of GeTe(111) on 8 of SnS₂(0001), with [1-21] along [11-20], in 93.0 Å² and 180 atoms; the film is strained by +0.7% and +0.7% in the plane and −0.5% along its normal", "values": {"valence_offset_eV": 2.32, "conduction_offset_eV": 0.31, "work_of_separation_J_per_m2": 0.28, "shortest_distance_across_A": 2.78, "interface_dipole_eV": -0.55, "alignment": "a broken gap (type III), with the lower conduction edge in SnS₂ and the higher valence edge in GeTe"}, "standard_errors": {"valence_offset_eV": 0.2, "conduction_offset_eV": 0.2, "interface_dipole_eV": 0.2}, "definitions": {"valence_offset_eV": "The film's valence edge less the substrate's.", "conduction_offset_eV": "The film's conduction edge less the substrate's.", "work_of_separation_J_per_m2": "The energy to part the interface into two relaxed slabs, with the film still strained.", "shortest_distance_across_A": "The shortest distance between an atom of the substrate and one of the film.", "interface_dipole_eV": "How far joining raises the film's levels against the substrate's, from where a common vacuum level puts them.", "standard_errors": "Rough allowances for tied endings, a field in a slab, charge in r²SCAN's bands or a semimetal's gap on the k-mesh. They aren't statistical, and leave out the method's own error."}, "search": ["the learned potential PET-MAD, with D3's dispersion, relaxed 32 placings, and has a work of separation of 0.39 J/m² for this one", "SnS₂ ends, before relaxing and in one cell of its face, in S, Sn at 1.5 Å, S at 2.9 Å", "GeTe(111) is made neutral by a partly filled outer plane, and ends, before relaxing and in 2 cells of its face, in Ge, Te₂ at 1.7 Å"], "other_endings": [], "bonding": "shortest distance across 2.78 Å (Ge–S, the film's atom first); contacts within 1.17 times their covalent radii and 0.7 Å of both atoms' shortest: none", "structure": {"cell_A": [[7.328, 0.0, 0.0], [0.0, 12.692, 0.0], [0.0, 0.0, 60.48]], "symbols": "S Sn S S Sn S S Sn S S Sn S S Sn S S Sn S S Sn S S Sn S S Sn S S Sn S S Sn S S Sn S S Sn S S Sn S S Sn S S Sn S S Sn S S Sn S S Sn S S Sn S S Sn S S Sn S S Sn S S Sn S S Sn S S Sn S S Sn S S Sn S S Sn S S Sn S S Sn S S Sn S Ge Te Te Ge Ge Te Te Ge Ge Te Te Ge Ge Te Te Ge Ge Te Te Ge Ge Te Te Ge Ge Te Te Ge Ge Te Te Ge Ge Te Te Ge Ge Te Te Ge Ge Te Te Ge Ge Te Te Ge Ge Te Te Ge Ge Te Te Ge Ge Te Te Ge Ge Te Te Ge Ge Te Te Ge Ge Te Te Ge Ge Te Te Ge Ge Te Te Ge Ge Te Te Ge", "substrate_atoms": 96, "positions_from_the_learned_potential_A": [[1.83, 1.06, 6.94], [0.0, 0.0, 8.41], [7.33, 2.12, 9.87], [1.83, 1.06, 12.87], [0.0, 0.0, 14.33], [7.33, 2.12, 15.8], [1.83, 1.06, 18.8], [0.0, 0.0, 20.26], [7.33, 2.12, 21.72], [1.84, 1.07, 24.69], [0.02, 12.69, 26.12], [7.31, 2.09, 27.64], [5.5, 1.06, 6.94], [3.67, 0.0, 8.41], [3.66, 2.12, 9.87], [5.5, 1.06, 12.87], [3.66, 0.0, 14.33], [3.66, 2.12, 15.8], [5.5, 1.06, 18.8], [3.66, 0.0, 20.26], [3.66, 2.12, 21.72], [5.48, 1.03, 24.7], [3.64, 0.02, 26.17], [3.69, 2.11, 27.67], [3.67, 4.23, 6.94], [1.83, 3.18, 8.41], [1.83, 5.29, 9.87], [3.66, 4.23, 12.87], [1.83, 3.17, 14.33], [1.83, 5.29, 15.8], [3.66, 4.23, 18.8], [1.83, 3.17, 20.26], [1.83, 5.29, 21.72], [3.66, 4.22, 24.72], [1.84, 3.17, 26.19], [1.81, 5.29, 27.66], [1.83, 7.41, 6.94], [0.0, 6.35, 8.41], [7.33, 8.46, 9.87], [1.83, 7.4, 12.87], [0.0, 6.35, 14.33], [7.33, 8.46, 15.8], [1.83, 7.4, 18.8], [0.0, 6.35, 20.26], [7.33, 8.46, 21.72], [1.84, 7.4, 24.66], [0.03, 6.31, 26.12], [0.05, 8.46, 27.59], [0.0, 4.23, 6.94], [5.5, 3.18, 8.41], [5.5, 5.29, 9.87], [7.33, 4.23, 12.87], [5.5, 3.17, 14.33], [5.5, 5.29, 15.8], [7.33, 4.23, 18.8], [5.5, 3.17, 20.26], [5.5, 5.29, 21.72], [7.32, 4.2, 24.7], [5.49, 3.14, 26.14], [5.47, 5.32, 27.63], [5.5, 7.41, 6.94], [3.67, 6.35, 8.41], [3.66, 8.46, 9.87], [5.5, 7.4, 12.87], [3.66, 6.35, 14.33], [3.66, 8.46, 15.8], [5.5, 7.4, 18.8], [3.66, 6.35, 20.26], [3.66, 8.46, 21.72], [5.51, 7.36, 24.67], [3.63, 6.35, 26.13], [3.68, 8.47, 27.6], [3.67, 10.58, 6.94], [1.83, 9.52, 8.41], [1.83, 11.64, 9.87], [3.66, 10.58, 12.87], [1.83, 9.52, 14.33], [1.83, 11.63, 15.8], [3.66, 10.58, 18.8], [1.83, 9.52, 20.26], [1.83, 11.63, 21.72], [3.67, 10.61, 24.67], [1.87, 9.55, 26.11], [1.82, 11.64, 27.64], [0.0, 10.58, 6.94], [5.5, 9.52, 8.41], [5.5, 11.64, 9.87], [7.33, 10.58, 12.87], [5.5, 9.52, 14.33], [5.5, 11.63, 15.8], [7.33, 10.58, 18.8], [5.5, 9.52, 20.26], [5.5, 11.63, 21.72], [0.01, 10.58, 24.67], [5.5, 9.47, 26.06], [5.5, 11.56, 27.61], [1.26, 4.15, 53.54], [0.02, 2.03, 52.17], [3.63, 4.15, 52.15], [2.53, 2.03, 50.62], [6.23, 4.13, 50.09], [1.21, 4.14, 48.54], [4.92, 2.02, 48.63], [3.71, 4.14, 46.87], [0.05, 6.25, 46.87], [2.49, 2.02, 45.16], [6.15, 4.14, 45.16], [4.93, 2.02, 43.46], [1.27, 4.14, 43.46], [3.71, 4.14, 41.75], [0.05, 6.25, 41.75], [6.15, 4.14, 40.04], [2.49, 2.02, 40.04], [4.93, 2.02, 38.33], [1.27, 4.14, 38.33], [0.05, 2.02, 36.63], [3.71, 4.14, 36.63], [6.22, 4.14, 34.99], [2.48, 2.02, 34.92], [1.15, 4.04, 33.36], [4.93, 2.03, 32.8], [0.2, 2.05, 31.56], [3.81, 4.17, 31.28], [6.25, 4.16, 30.0], [1.26, 8.38, 53.54], [0.02, 6.27, 52.17], [3.63, 8.38, 52.15], [2.53, 6.26, 50.62], [6.23, 8.37, 50.09], [1.21, 8.37, 48.54], [4.92, 6.26, 48.63], [3.71, 8.37, 46.87], [0.05, 10.49, 46.87], [2.49, 6.25, 45.16], [6.15, 8.37, 45.16], [4.93, 6.25, 43.46], [1.27, 8.37, 43.46], [3.71, 8.37, 41.75], [0.05, 10.49, 41.75], [6.15, 8.37, 40.04], [2.49, 6.25, 40.04], [4.93, 6.25, 38.33], [1.27, 8.37, 38.33], [0.05, 6.25, 36.63], [3.71, 8.37, 36.63], [6.16, 8.37, 35.03], [2.49, 6.32, 34.98], [1.32, 8.36, 33.4], [4.86, 6.29, 32.89], [0.04, 6.34, 31.36], [3.56, 8.37, 31.52], [6.03, 8.33, 29.98], [1.26, 12.61, 53.54], [0.02, 10.5, 52.17], [3.63, 12.61, 52.15], [2.53, 10.49, 50.62], [6.23, 12.6, 50.09], [1.21, 12.6, 48.54], [4.92, 10.49, 48.63], [3.71, 12.6, 46.87], [0.05, 2.02, 46.87], [2.49, 10.49, 45.16], [6.15, 12.6, 45.16], [4.93, 10.49, 43.46], [1.27, 12.6, 43.46], [3.71, 12.6, 41.75], [0.05, 2.02, 41.75], [6.15, 12.6, 40.04], [2.49, 10.49, 40.04], [4.93, 10.49, 38.33], [1.27, 12.6, 38.33], [0.05, 10.49, 36.63], [3.71, 12.6, 36.63], [6.22, 12.6, 34.99], [2.49, 10.44, 34.98], [1.16, 12.67, 33.38], [4.86, 10.46, 32.87], [0.01, 10.39, 31.3], [3.79, 12.59, 31.28], [6.21, 12.6, 29.98]], "relaxed_positions_A": [[1.83, 1.06, 6.94], [0.0, 0.0, 8.41], [7.33, 2.12, 9.87], [1.83, 1.06, 12.87], [0.0, 0.0, 14.33], [7.33, 2.12, 15.8], [1.83, 1.06, 18.8], [0.0, 0.0, 20.26], [7.33, 2.12, 21.72], [1.84, 1.07, 24.76], [0.02, 12.68, 26.2], [7.32, 2.1, 27.71], [5.5, 1.06, 6.94], [3.67, 0.0, 8.41], [3.66, 2.12, 9.87], [5.5, 1.06, 12.87], [3.66, 0.0, 14.33], [3.66, 2.12, 15.8], [5.5, 1.06, 18.8], [3.66, 0.0, 20.26], [3.66, 2.12, 21.72], [5.49, 1.05, 24.77], [3.65, 0.0, 26.22], [3.68, 2.1, 27.73], [3.67, 4.23, 6.94], [1.83, 3.18, 8.41], [1.83, 5.29, 9.87], [3.66, 4.23, 12.87], [1.83, 3.17, 14.33], [1.83, 5.29, 15.8], [3.66, 4.23, 18.8], [1.83, 3.17, 20.26], [1.83, 5.29, 21.72], [3.67, 4.2, 24.75], [1.84, 3.17, 26.24], [1.82, 5.29, 27.68], [1.83, 7.41, 6.94], [0.0, 6.35, 8.41], [7.33, 8.46, 9.87], [1.83, 7.4, 12.87], [0.0, 6.35, 14.33], [7.33, 8.46, 15.8], [1.83, 7.4, 18.8], [0.0, 6.35, 20.26], [7.33, 8.46, 21.72], [1.85, 7.37, 24.68], [0.03, 6.34, 26.17], [0.08, 8.47, 27.62], [0.0, 4.23, 6.94], [5.5, 3.18, 8.41], [5.5, 5.29, 9.87], [7.33, 4.23, 12.87], [5.5, 3.17, 14.33], [5.5, 5.29, 15.8], [7.33, 4.23, 18.8], [5.5, 3.17, 20.26], [5.5, 5.29, 21.72], [7.32, 4.21, 24.76], [5.49, 3.16, 26.23], [5.47, 5.34, 27.67], [5.5, 7.41, 6.94], [3.67, 6.35, 8.41], [3.66, 8.46, 9.87], [5.5, 7.4, 12.87], [3.66, 6.35, 14.33], [3.66, 8.46, 15.8], [5.5, 7.4, 18.8], [3.66, 6.35, 20.26], [3.66, 8.46, 21.72], [5.54, 7.38, 24.69], [3.66, 6.35, 26.16], [3.68, 8.47, 27.62], [3.67, 10.58, 6.94], [1.83, 9.52, 8.41], [1.83, 11.64, 9.87], [3.66, 10.58, 12.87], [1.83, 9.52, 14.33], [1.83, 11.63, 15.8], [3.66, 10.58, 18.8], [1.83, 9.52, 20.26], [1.83, 11.63, 21.72], [3.67, 10.61, 24.68], [1.87, 9.53, 26.12], [1.84, 11.62, 27.68], [0.0, 10.58, 6.94], [5.5, 9.52, 8.41], [5.5, 11.64, 9.87], [7.33, 10.58, 12.87], [5.5, 9.52, 14.33], [5.5, 11.63, 15.8], [7.33, 10.58, 18.8], [5.5, 9.52, 20.26], [5.5, 11.63, 21.72], [0.01, 10.61, 24.69], [5.51, 9.49, 26.11], [5.49, 11.55, 27.66], [1.24, 4.15, 53.48], [0.0, 2.04, 52.11], [3.61, 4.15, 52.09], [2.51, 2.04, 50.56], [6.21, 4.14, 50.03], [1.18, 4.15, 48.48], [4.9, 2.03, 48.57], [3.69, 4.14, 46.81], [0.02, 6.26, 46.81], [2.47, 2.03, 45.1], [6.13, 4.14, 45.1], [4.91, 2.03, 43.4], [1.25, 4.14, 43.4], [3.69, 4.14, 41.69], [0.02, 6.26, 41.69], [6.13, 4.14, 39.98], [2.47, 2.03, 39.98], [4.91, 2.03, 38.27], [1.25, 4.14, 38.27], [0.02, 2.03, 36.57], [3.69, 4.14, 36.57], [6.18, 4.15, 34.91], [2.49, 2.02, 34.85], [1.18, 4.1, 33.38], [4.9, 2.03, 32.87], [0.18, 2.05, 31.55], [3.78, 4.15, 31.32], [6.23, 4.12, 30.13], [1.24, 8.38, 53.48], [0.0, 6.27, 52.11], [3.61, 8.38, 52.09], [2.51, 6.27, 50.56], [6.21, 8.37, 50.03], [1.18, 8.38, 48.48], [4.9, 6.26, 48.57], [3.69, 8.37, 46.81], [0.02, 10.49, 46.81], [2.47, 6.26, 45.1], [6.13, 8.37, 45.1], [4.91, 6.26, 43.4], [1.25, 8.37, 43.4], [3.69, 8.37, 41.69], [0.02, 10.49, 41.69], [6.13, 8.37, 39.98], [2.47, 6.26, 39.98], [4.91, 6.26, 38.27], [1.25, 8.37, 38.27], [0.02, 6.26, 36.57], [3.69, 8.37, 36.57], [6.17, 8.38, 34.91], [2.49, 6.28, 34.87], [1.24, 8.37, 33.4], [4.86, 6.26, 32.92], [0.07, 6.3, 31.37], [3.61, 8.37, 31.47], [5.98, 8.33, 30.11], [1.24, 12.61, 53.48], [0.0, 10.5, 52.11], [3.61, 12.61, 52.09], [2.51, 10.5, 50.56], [6.21, 12.6, 50.03], [1.18, 12.61, 48.48], [4.9, 10.49, 48.57], [3.69, 12.6, 46.81], [0.02, 2.03, 46.81], [2.47, 10.49, 45.1], [6.13, 12.6, 45.1], [4.91, 10.49, 43.4], [1.25, 12.6, 43.4], [3.69, 12.6, 41.69], [0.02, 2.03, 41.69], [6.13, 12.6, 39.98], [2.47, 10.49, 39.98], [4.91, 10.49, 38.27], [1.25, 12.6, 38.27], [0.02, 10.49, 36.57], [3.69, 12.6, 36.57], [6.18, 12.6, 34.9], [2.49, 10.48, 34.87], [1.19, 12.63, 33.39], [4.87, 10.48, 32.89], [0.04, 10.43, 31.3], [3.77, 12.61, 31.32], [6.19, 12.66, 30.12]], "largest_force_eV_per_A": 0.034}, "notes_on_the_results": {"warnings": ["GeTe's bare levels, and so the dipole, are those of its partly filled plane, and may be far from a real surface's. So may the line-up, where the crystals hardly bond.", "In r²SCAN's narrower gaps the two crystals' bands overlap, so charge that passes between them may make the offsets too small."]}, "run_times": ["structure search with the learned potential PET-MAD and D3 (180 atoms): 281 s on 16 vCPUs (Intel Xeon).", "r²SCAN+rVV10 potentials and edges of a bulk crystal in our DFT code, 2 runs (2 to 3 atoms): 3 to 4 s each on 16 vCPUs (AMD EPYC).", "HSE06 band edges of a bulk crystal in our DFT code, 2 runs (2 to 3 atoms): 5 to 7 s each on 16 vCPUs (AMD EPYC, Intel Xeon).", "r²SCAN+rVV10 relaxation of a slab in our DFT code, 3 runs (84 to 180 atoms): 45 to 664 s each on 16 vCPUs (AMD EPYC, Intel Xeon).", "r²SCAN+rVV10 single point of a slab in our DFT code, 3 runs (84 to 180 atoms): 67 to 320 s each on 16 vCPUs (AMD EPYC)."]}